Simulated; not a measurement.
{"property": "how strain changes a point defect's energies", "host": "germanium", "formula": "Ge", "defect": "C on a site of Ge paired with In on a site of Ge", "symbol": "C_Ge–In_Ge", "method": "Plane-wave PAW DFT, in a supercell of 256 sites with one k-point away from Γ, Gaussian smearing of 0.01 eV and no symmetry, at 0 K and without vibrations, dispersion or spin–orbit coupling. Each charge starts from its own lowest site, structure and spin, which a search of many sites, rebonded shapes and random moves had found in r²SCAN and HSE06, without strain and with an older build. HSE06 relaxed the atoms to 0.005 eV/Å without strain, and to 0.01 at each strain of the series. DD-r²SCAN and r²SCAN each moved the atoms again, without strain. Each method has its own lattice and elastic constants, and its cutoff's middle is 390 eV in HSE06, 450 eV in DD-r²SCAN and 450 eV in r²SCAN. DD-r²SCAN is a dielectric-dependent global hybrid on r²SCAN, whose 5.8% of exact exchange is the inverse of r²SCAN's optical permittivity. Each relaxed cell was searched for lower electronic states. A strained one starts from the unstrained structure and magnetic order, so another form may come lower under strain. Dipoles come from the stress less the perfect supercell's, averaged over the defect's own symmetry. Charged formation energies have Kumagai and Oba's correction, with r²SCAN's static permittivity and its slope in the strain. Their dipoles take the band edge's own slope, in place of the program's estimated offset.", "known_error": "Against measurements, and as a share of their mean size, HSE06 missed the volumes of 12 dopants in Si, Ge, GaAs and diamond by 20% on average, the pressure shifts of 16 levels in Si, Ge, GaAs and InP by 19%, and the traceless dipoles of 6 defects in Si and diamond by 26%, with every clear sign right. Most of those levels' shifts are largely the band's own. No other host was checked, and so no oxide or nitride.", "definitions": "Strain and stress are positive in tension. The conventional cell's a lies along x and its b in the plane of x and y, and tensors are listed as xx, yy, zz, yz, xz and xy. The elastic dipole is minus the formation energy's slope in the strain, with the atoms' chemical potentials fixed. The relaxation volume is that energy's slope in the pressure, where 1 Å³ is 6.24 meV/GPa. It's the crystal's change of volume at a fixed number of sites. An atom's listed neighbours are only its nearest, and may leave out bonds that are over about a tenth longer. A charged defect's values depend on where its electrons go, and have the Fermi level tied to the valence band's top unless they name the conduction band. Where a strain splits either edge, dipoles and slopes take its mean, while the series takes the highest valence state and the lowest conduction one. Germanium's gap and conduction edge are taken at L, as in the real crystal, though a method can put Γ lower. Under biaxial strain the crystal is a film on the named plane with a free face, and under uniaxial stress a bar along the named direction with free sides, both by linear elasticity. Slopes are for the printed orientation under each equivalent plane or direction. The series takes at each sign the one that lowers the energy most, as if the defect could turn.", "notes": ["In this host relaxation volumes, and the slopes that follow from them, depend on the supercell's size. In r²SCAN a larger supercell changed 9 of 13 tested states' relaxation volumes in this host by 12 to 36%."], "host_crystal": {"space_group": "Fd-3m", "a_b_c_Å": {"HSE06": [5.686, 5.686, 5.686], "DD-r²SCAN": [5.667, 5.667, 5.667], "r²SCAN": [5.676, 5.676, 5.676]}, "volume_per_atom_Å3": {"HSE06": 22.98, "DD-r²SCAN": 22.75, "r²SCAN": 22.86}, "bulk_modulus_GPa": {"HSE06": 72, "DD-r²SCAN": 74, "r²SCAN": 72}, "elastic_constants_in_HSE06_GPa": {"C11": 128, "C12": 44, "C44": 68}, "band_gap_eV": {"HSE06": 0.74, "DD-r²SCAN": 0.67, "r²SCAN": 0.43}, "gap_under_pressure_meV_per_GPa": {"HSE06": 50.6, "DD-r²SCAN": 48.3, "r²SCAN": 46.5}, "dipole_to_add_per_unit_charge_for_the_conduction_band_in_HSE06_eV": [3.7, 3.7, 3.7, 0.0, 0.0, 0.0]}, "states": [{"charge": -1, "net_spin_μB": 0, "structure_in_HSE06": {"point_group_within_0.04_Å": "3m", "in_words": "One In has 1 C at 2.28 Å and 3 Ge at 2.62 Å, and lies 0.39 Å from a site of Ge, which in the perfect crystal has 4 neighbours at a mean 2.46 Å. One C has 3 Ge at 2.05 Å and 1 In at 2.28 Å, and lies 0.21 Å from a site of Ge, which in the perfect crystal has 4 neighbours at a mean 2.46 Å. The host's other largest moves are Ge by 0.35 Å, Ge by 0.35 Å and Ge by 0.35 Å.", "nearest_atoms_Å": ["In 0.66 0.66 0.66", "C -0.66 -0.66 -0.66", "Ge 0.63 -1.79 -1.79", "Ge -1.79 0.63 -1.79", "Ge -1.79 -1.79 0.63", "Ge 2.29 -0.58 2.29", "Ge 2.29 2.29 -0.58", "Ge -0.58 2.29 2.29"]}, "Bader_charges_and_volumes_in_HSE06": "In +0.68 e and 22.6 Å³; C -1.36 e and 16.0 Å³", "elastic_dipole_eV": {"HSE06": [-7.6, -7.6, -7.6, 0.7, 0.7, 0.7], "DD-r²SCAN": [-7.3, -7.3, -7.3, 0.6, 0.6, 0.6], "r²SCAN": [-7.2, -7.2, -7.2, 0.6, 0.6, 0.6]}, "relaxation_volume_Å3": {"HSE06": -17.0, "DD-r²SCAN": -16.0, "r²SCAN": -16.1}, "relaxation_volume_with_the_Fermi_level_at_the_conduction_band_Å3": {"HSE06": -25.1, "DD-r²SCAN": -23.7, "r²SCAN": -23.5}, "slopes_of_the_formation_energy": {"meV_per_%_of_biaxial_strain": {"(0 0 1), (0 1 0), (1 0 0)": {"HSE06": 100, "DD-r²SCAN": 96, "r²SCAN": 94}}, "meV_per_%_of_strain_under_uniaxial_stress": {"[1 1 0], [0 1 1], [1 0 1]": {"HSE06": 42, "DD-r²SCAN": 40, "r²SCAN": 40}, "[1 -1 0], [1 0 -1], [0 1 -1]": {"HSE06": 56, "DD-r²SCAN": 54, "r²SCAN": 52}}}}], "agreement_of_the_methods": "Each of the defect's volumes and slopes has 3 methods. Of the 5 that aren't close to zero, they agree on every sign, and their range is a median 6% of the largest size.", "series_in_HSE06": {"hydrostatic_pressure": {"volume_change_%": [-1.5, 0.0, 1.5], "pressure_GPa": [1.13, 0.0, -1.04], "band_gap_eV": [0.796, 0.74, 0.686], "charge_-1": {"change_in_formation_energy_meV": [-118, 0, 112], "mean_distance_from_In_to_its_1_nearest_C_Å": [2.268, 2.279, 2.29], "mean_distance_from_C_to_its_3_nearest_Ge_Å": [2.042, 2.052, 2.061]}}, "biaxial_strain_on_(0 0 1)_unless_another_is_named": {"strain_%": [-2.0, -1.0, 0.0, 1.0, 2.0], "stress_GPa": [-3.05, -1.47, 0.0, 1.36, 2.62], "volume_change_per_unit_strain": 1.3, "band_gap_eV": [0.715, 0.735, 0.74, 0.598, 0.45], "rise_of_the_valence_top_beyond_its_mean_slope_meV": [101, 48, 0, 91, 179], "what_spin–orbit_coupling_would_add_to_that_rise_meV": [1, 0, 0, -35, -54], "charge_-1": {"change_in_formation_energy_meV": [-316, -152, 0, 5, 6], "mean_distance_from_In_to_its_1_nearest_C_Å": [2.259, 2.271, 2.279, 2.288, 2.297], "mean_distance_from_C_to_its_3_nearest_Ge_Å": [2.034, 2.043, 2.052, 2.06, 2.069]}}, "uniaxial_stress_along_[1 1 0]_unless_another_is_named": {"strain_%": [-1.0, 0.0, 1.0], "stress_GPa": [-1.42, 0.0, 1.35], "volume_change_per_unit_strain": 0.64, "band_gap_eV": [0.639, 0.74, 0.616], "rise_of_the_valence_top_beyond_its_mean_slope_meV": [68, 0, 44], "what_spin–orbit_coupling_would_add_to_that_rise_meV": [-27, 0, -12], "charge_-1": {"direction": ["[1 -1 0]", null, "[1 1 0]"], "change_in_formation_energy_meV": [-126, 0, -3], "mean_distance_from_In_to_its_1_nearest_C_Å": [2.277, 2.279, 2.286], "mean_distance_from_C_to_its_3_nearest_Ge_Å": [2.046, 2.052, 2.055]}}}, "run_times": ["HSE06 relaxation and search for lower states of the perfect supercell, in the DFT code (256 atoms): 84 s on one H200.", "HSE06 relaxation and search for lower states, in the DFT code (256 atoms): 88 s on one H100.", "HSE06 relaxations and searches for lower states under strain of the perfect supercell, in the DFT code, 4 runs (256 atoms): 146 to 266 s each on one H200.", "HSE06 relaxations and searches for lower states under strain, in the DFT code (256 atoms): 644 s on one H100.", "DD-r²SCAN relaxation and search for lower states of the perfect supercell, in the DFT code (256 atoms): 108 s on one H200.", "DD-r²SCAN relaxation and search for lower states, in the DFT code (256 atoms): 109 s on one H100.", "r²SCAN relaxation and search for lower states of the perfect supercell, in the DFT code (256 atoms): 252 s on 32 vCPUs (AMD EPYC).", "r²SCAN relaxation and search for lower states, in the DFT code (256 atoms): 410 s on 32 vCPUs (Intel Xeon 6975P-C)."]}